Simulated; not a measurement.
{"material": "Fm-3m Fe₃Al(110) on P-4m2 Si₃Ge(112) [diamond structure (110)]", "family": "metals on semiconductors and insulators", "design": {"substrate": "Si3Ge", "film": "Fe3Al", "fit": 1}, "method": "One abrupt interface between two stoichiometric slabs in vacuum, at 0 K, with the film strained to the substrate. Indices are on the axes of each space group's standard setting. Each crystal was relaxed beforehand in r²SCAN+rVV10 in VASP. The learned potential PET-MAD ranked its faces and endings, and with D3 chose the arrangement, and but for magnetic metals and some other magnets set the film's thinning and inner displacements and each slab's far face, which DFT holds as they are. r²SCAN+rVV10 in our DFT code (PAW, 480 eV, dipole correction) relaxed up to 6 Å on each side of the interface, and the same atoms of each slab alone, for up to three pairs of endings. The values are those of the pair with the highest work of separation less the cost of its two cuts, which is the potential's less what the bare slabs gain in DFT. Band edges are those of the unstrained bulk crystals in HSE06, plus any spin–orbit shift from r²SCAN in VASP, lined up by the atoms' potentials in each slab's middle, and followed to the interface along any field there.", "check_against_measurements": {"summary": "The barriers were compared with published measurements on 249 pairs, whatever face was measured and with a pair's two barriers related by its measured gap, and were 0.45 eV off for electrons and 0.53 for holes (root mean square), with the largest misses on wide gaps. Their differences between two substrates under one metal beat predicting none, though for electrons only narrowly without the gaps of over 5 eV, but those between two metals on one substrate didn't: they were 0.44 eV off against 0.38, though 70% of those measured at 0.2 eV or more had the right sign. The works were compared with those of 62 pairs, mostly from liquid drops on ceramics or glass and then raised by 28% (the median by which the solid metals' calculated surface energies exceed their liquids' measured surface tensions), and were 0.76 J/m² too high on average, most of all on nitrides, SiC and diamond, and their differences were worse than predicting none (1.04 against 0.54 J/m²). The dipole is unchecked. Where two metals' barriers were calculated to differ by 0.65 eV or more, the measured difference was typically a third of that, so a ranking of metals is the calculation's, and may not hold in real contacts. The 25 electron barriers that were calculated at 0.6 eV or less, with 1.5 eV or more for holes, were 0.5 eV too low on average. About a fifth of the library was added after this comparison: most of its magnets, ordered alloys and semimetals, every crystal of over 24 atoms, and those with Pr, Nd or a noble gas. Eleven electron barriers with those metals, seven of them Cr's, were then 0.77 eV off, or 0.43 without Cr on BN, which was 2.2 eV too low. Three more were stopped unfinished.", "properties": {"electron barrier": {"bar": "missed, with an error in a change of substrate of 0.63 eV, against a bar of 0.40 and 1.31 for predicting no change", "least_change_taken_as_resolved": "0.65 eV"}, "hole barrier": {"bar": "missed, with an error in a change of substrate of 0.80 eV, against a bar of 0.40 and 1.71 for predicting no change", "least_change_taken_as_resolved": "0.8 eV"}}, "failed": {"a barrier's change between two metals on one substrate": "an error of 0.44 eV, against a bar of 0.40 and 0.38 for predicting no change", "work of separation": "an error in a change of 1.04 J/m², against a bar of 0.45 and 0.54 for predicting no change"}}, "known_limit": "Against measurements of liquid metals on crystals with a gap, this method's works of separation did worse than predicting no change. They are those of ideal, clean faces, and can be many times the measured ones, above all on diamond, SiC and nitrides.", "warnings": ["r²SCAN often makes a magnetic metal's moments too large, as it may Fe₃Al's.", "Si₃Ge is a small ordered cell, which stands for a crystal whose mixed atoms are usually disordered. Its gap and band edges may differ from a random one's by a few tenths of an eV.", "Nothing tests how far the two crystals would react in time, or whether this interface could be grown. Other faces, endings or oxygen contents can give very different values."], "caution": "Some of these results are doubtful; see the notes after them.", "substrate": {"formula": "Si3Ge", "space_group": "P-4m2", "lattice_lengths_A": [3.868, 3.868, 5.496], "face": "(112)", "cells_in_the_ending": 1, "outer_planes_before_relaxing": "Si₃Ge, Si₃Ge at 2.0 Å", "on_the_relaxed_bare_face": "each element's outermost atom lies at a depth of 0.0 Å for Ge and 0.3 Å for Si", "hse06_gap_eV": 0.82, "r2scan_rvv10_gap_without_spin_orbit_coupling_eV": 0.47, "spin_orbit_coupling_included": true, "bare_ionisation_energy_eV": 5.25, "bare_electron_affinity_eV": 4.42}, "film": {"formula": "Fe3Al", "space_group": "Fm-3m", "lattice_lengths_A": [5.755, 5.755, 5.755], "face": "(110)", "cells_in_the_ending": 1, "outer_planes_before_relaxing": "Fe₃Al, Fe₃Al at 2.0 Å", "on_the_relaxed_bare_face": "each element's outermost atom lies at a depth of 0.0 Å for Al and 0.3 Å for Fe", "note": "The lattice lengths are the unstrained crystal's, and the bare levels the strained film's.", "bare_work_function_eV": 4.9}, "fit": "2 cells of Fe₃Al(110) on 1 of Si₃Ge(112), with [001] along [1-10], in 42.4 Å² and 100 atoms; the film is strained by −4.7% and −4.9% in the plane and +5.3% along its normal", "values": {"electron_barrier_eV": 0.3, "hole_barrier_eV": 0.52, "work_of_separation_J_per_m2": 3.3, "shortest_distance_across_A": 2.27, "interface_dipole_eV": 0.17}, "standard_errors": {}, "definitions": {"electron_barrier_eV": "The substrate's conduction edge less the Fermi level.", "hole_barrier_eV": "The Fermi level less the substrate's valence edge.", "work_of_separation_J_per_m2": "The energy to part the interface into two relaxed slabs, with the film still strained.", "shortest_distance_across_A": "The shortest distance between an atom of the substrate and one of the film.", "interface_dipole_eV": "How far joining raises the film's levels against the substrate's, from where a common vacuum level puts them."}, "search": ["the learned potential PET-MAD, with D3's dispersion, relaxed 32 placings, and has a work of separation of 3.62 J/m² for this one", "Si₃Ge ends, before relaxing and in one cell of its face, in Si₃Ge, Si₃Ge at 2.0 Å", "Fe₃Al ends, before relaxing and in one cell of its face, in Fe₃Al, Fe₃Al at 2.0 Å", "Si₃Ge's indices are on its ordered cell's axes, and its (112) is the (110) face of its parent diamond structure", "the far face of Si₃Ge, away from the interface, is capped with hydrogen, which the count of atoms includes", "the potential has no spin, and was given Cr in place of Fe", "in the search, magnetic Fe₃Al kept its bulk's structure throughout"], "other_endings": [], "bonding": "shortest distance across 2.27 Å (Fe–Si, the film's atom first); contacts within 1.17 times their covalent radii and 0.7 Å of both atoms' shortest: Fe–Si 25.9 per nm² at 2.27–2.77 Å, Fe–Ge 7.1 per nm² at 2.47–2.81 Å, Al–Si 2.4 per nm² at 2.51 Å, Al–Ge 2.4 per nm² at 2.56 Å", "magnetism": ["bulk Fe₃Al is ferromagnetic, with 2.6 µB on Fe and 7.3 µB for each formula unit, which came lowest from 10 collinear starts in VASP's r²SCAN before it was relaxed, by 131 meV for each magnetic atom; longer and non-collinear orders weren't tried, and the real crystal's may differ", "in our DFT code's spheres, which differ from VASP's, its magnetic atoms nearest the interface have 2.1 to 2.7 µB on Fe, against 2.6 to 2.7 µB on Fe at the bare face; inside the slab they have 2.4 to 2.6 µB on Fe", "with spins started as in the bulk, the joined cell has 85.1 µB, and its parts 86.5"], "moments_of_the_structures_atoms_bohr_magnetons": [-0.0, 0.0, 0.0, 0.0, -0.0, -0.0, 0.0, -0.0, 0.0, -0.0, -0.0, -0.0, -0.0, 0.0, -0.0, -0.0, -0.0, 0.0, -0.0, 0.0, -0.0, 0.0, 0.0, -0.0, 0.0, -0.0, -0.0, -0.0, -0.0, 0.0, 0.0, 0.0, 0.0, 0.0, 0.0, 0.0, 0.0, 0.0, 0.0, 0.0, 0.01, 0.01, 0.01, 0.01, -0.01, 0.02, 0.01, -0.01, 0.0, -0.0, -0.0, 0.0, 2.72, 2.69, 2.68, -0.12, 2.59, 2.41, 2.41, -0.1, 2.57, 2.4, 2.43, -0.09, 2.54, 2.41, 2.38, -0.1, 2.53, 2.45, 2.41, -0.09, 2.68, 2.41, 2.14, -0.07, 2.72, 2.69, 2.68, -0.12, 2.59, 2.41, 2.41, -0.1, 2.57, 2.39, 2.43, -0.09, 2.54, 2.41, 2.38, -0.1, 2.53, 2.44, 2.41, -0.09, 2.63, 2.41, 2.14, -0.07], "structure": {"cell_A": [[5.47, 0.0, 0.0], [0.0, 7.754, 0.0], [0.0, 0.0, 50.4]], "symbols": "Si Ge Si Si Si Ge Si Si Si Ge Si Si Si Ge Si Si Si Ge Si Si Si Ge Si Si Si Ge Si Si Si Ge Si Si Si Ge Si Si Si Ge Si Si Si Ge Si Si Si Ge Si Si H H H H Fe Fe Fe Al Fe Fe Fe Al Fe Fe Fe Al Fe Fe Fe Al Fe Fe Fe Al Fe Fe Fe Al Fe Fe Fe Al Fe Fe Fe Al Fe Fe Fe Al Fe Fe Fe Al Fe Fe Fe Al Fe Fe Fe Al", "substrate_atoms": 52, "positions_from_the_learned_potential_A": [[1.41, 3.8, 8.79], [2.72, 5.78, 8.8], [2.72, 1.87, 8.82], [1.35, 7.72, 8.82], [4.11, 1.85, 10.71], [0.01, 3.82, 10.71], [5.47, 7.69, 10.73], [4.1, 5.77, 10.74], [1.37, 7.66, 12.64], [2.73, 1.87, 12.66], [2.74, 5.75, 12.66], [1.37, 3.84, 12.68], [4.1, 5.72, 14.58], [0.0, 7.68, 14.59], [0.0, 3.8, 14.59], [4.1, 1.89, 14.61], [1.37, 3.79, 16.51], [2.74, 5.75, 16.53], [2.74, 1.88, 16.53], [1.37, 7.71, 16.55], [4.1, 1.86, 18.45], [0.0, 3.82, 18.47], [0.0, 7.7, 18.47], [4.1, 5.78, 18.49], [1.37, 7.69, 20.39], [2.74, 1.89, 20.41], [2.74, 5.77, 20.41], [1.37, 3.85, 20.43], [4.1, 5.76, 22.33], [0.0, 7.72, 22.35], [0.0, 3.84, 22.35], [4.1, 1.92, 22.37], [1.37, 3.83, 24.27], [2.74, 5.79, 24.29], [2.74, 1.91, 24.29], [1.37, 7.75, 24.31], [4.11, 1.89, 26.2], [5.47, 3.85, 26.23], [5.46, 7.72, 26.21], [4.1, 5.8, 26.25], [1.39, 7.69, 28.11], [2.72, 1.91, 28.14], [2.73, 5.77, 28.15], [1.36, 3.87, 28.19], [3.92, 5.79, 30.16], [5.47, 0.05, 30.01], [5.46, 3.95, 30.07], [3.94, 1.99, 30.17], [0.53, 3.8, 7.58], [3.62, 5.8, 7.56], [3.58, 1.84, 7.59], [0.48, 7.72, 7.61], [1.34, 1.61, 42.84], [2.71, 7.43, 42.84], [5.45, 7.43, 42.84], [4.08, 1.61, 42.84], [4.08, 7.43, 40.69], [5.45, 1.61, 40.69], [2.71, 1.61, 40.69], [1.34, 7.43, 40.69], [1.34, 1.61, 38.55], [2.71, 7.43, 38.55], [5.45, 7.43, 38.55], [4.08, 1.61, 38.55], [4.08, 7.43, 36.41], [5.45, 1.61, 36.41], [2.71, 1.61, 36.41], [1.34, 7.43, 36.41], [1.34, 1.61, 34.27], [2.71, 7.43, 34.27], [5.45, 7.43, 34.27], [4.08, 1.61, 34.27], [4.08, 7.43, 32.12], [5.45, 1.61, 32.12], [2.71, 1.61, 32.12], [1.34, 7.43, 32.12], [1.34, 5.49, 42.84], [2.71, 3.55, 42.84], [5.45, 3.55, 42.84], [4.08, 5.49, 42.84], [4.08, 3.55, 40.69], [5.45, 5.49, 40.69], [2.71, 5.49, 40.69], [1.34, 3.55, 40.69], [1.34, 5.49, 38.55], [2.71, 3.55, 38.55], [5.45, 3.55, 38.55], [4.08, 5.49, 38.55], [4.08, 3.55, 36.41], [5.45, 5.49, 36.41], [2.71, 5.49, 36.41], [1.34, 3.55, 36.41], [1.34, 5.49, 34.27], [2.71, 3.55, 34.27], [5.45, 3.55, 34.27], [4.08, 5.49, 34.27], [4.08, 3.55, 32.12], [5.45, 5.49, 32.12], [2.71, 5.49, 32.12], [1.34, 3.55, 32.12]], "relaxed_positions_A": [[1.41, 3.8, 8.79], [2.72, 5.78, 8.8], [2.72, 1.87, 8.82], [1.35, 7.72, 8.82], [4.11, 1.85, 10.71], [0.01, 3.82, 10.71], [5.47, 7.69, 10.73], [4.1, 5.77, 10.74], [1.37, 7.66, 12.64], [2.73, 1.87, 12.66], [2.74, 5.75, 12.66], [1.37, 3.84, 12.68], [4.1, 5.72, 14.58], [0.0, 7.68, 14.59], [0.0, 3.8, 14.59], [4.1, 1.89, 14.61], [1.37, 3.79, 16.51], [2.74, 5.75, 16.53], [2.74, 1.88, 16.53], [1.37, 7.71, 16.55], [4.1, 1.86, 18.45], [0.0, 3.82, 18.47], [0.0, 7.7, 18.47], [4.1, 5.78, 18.49], [1.37, 7.69, 20.39], [2.74, 1.89, 20.41], [2.74, 5.77, 20.41], [1.37, 3.85, 20.43], [4.1, 5.76, 22.33], [0.0, 7.72, 22.35], [0.0, 3.84, 22.35], [4.1, 1.92, 22.37], [1.37, 3.83, 24.27], [2.74, 5.79, 24.29], [2.74, 1.91, 24.29], [1.37, 7.75, 24.31], [4.08, 1.85, 26.23], [5.45, 3.81, 26.22], [5.45, 7.68, 26.22], [4.08, 5.76, 26.27], [1.34, 7.63, 28.13], [2.68, 1.85, 28.19], [2.69, 5.7, 28.2], [1.3, 3.8, 28.21], [3.81, 5.64, 30.26], [5.38, -0.14, 30.02], [5.39, 3.76, 30.1], [3.84, 1.84, 30.27], [0.53, 3.8, 7.58], [3.62, 5.8, 7.56], [3.58, 1.84, 7.59], [0.48, 7.72, 7.61], [1.39, 1.63, 42.71], [2.76, 7.44, 42.71], [5.49, 7.44, 42.71], [4.13, 1.63, 42.71], [4.13, 7.44, 40.57], [5.49, 1.63, 40.57], [2.76, 1.63, 40.57], [1.39, 7.44, 40.57], [1.39, 1.63, 38.42], [2.76, 7.44, 38.42], [5.49, 7.44, 38.42], [4.13, 1.63, 38.42], [4.13, 7.46, 36.32], [5.49, 1.64, 36.33], [2.77, 1.64, 36.31], [1.39, 7.45, 36.33], [1.38, 1.68, 34.25], [2.77, 7.5, 34.23], [5.51, 7.49, 34.21], [4.17, 1.68, 34.2], [4.1, 7.55, 32.13], [5.56, 1.75, 31.97], [2.7, 1.73, 32.23], [1.44, 7.55, 32.07], [1.39, 5.5, 42.71], [2.76, 3.56, 42.71], [5.49, 3.56, 42.71], [4.13, 5.5, 42.71], [4.13, 3.56, 40.57], [5.49, 5.5, 40.57], [2.76, 5.5, 40.57], [1.39, 3.56, 40.57], [1.39, 5.5, 38.42], [2.76, 3.56, 38.42], [5.49, 3.56, 38.42], [4.13, 5.5, 38.42], [4.13, 3.58, 36.32], [5.49, 5.52, 36.33], [2.77, 5.52, 36.31], [1.39, 3.58, 36.33], [1.38, 5.56, 34.25], [2.77, 3.62, 34.24], [5.51, 3.62, 34.21], [4.17, 5.56, 34.2], [4.09, 3.68, 32.14], [5.56, 5.59, 31.96], [2.7, 5.62, 32.24], [1.46, 3.67, 32.08]], "largest_force_eV_per_A": 0.056}, "notes_on_the_results": {"warnings": ["Alone, the slab of Si₃Ge has states deep in its gap, as a face that isn't fully reconstructed does. Its bare levels, the dipole and the work may therefore be far from a real surface's, and so may the line-up where the crystals hardly bond."]}, "run_times": ["structure search with the learned potential PET-MAD and D3 (100 atoms): 201 s on 16 vCPUs (AMD EPYC).", "r²SCAN+rVV10 potentials and edges of a bulk crystal in our DFT code (4 atoms): 4 s on 16 vCPUs (AMD EPYC).", "HSE06 band edges of a bulk crystal in our DFT code (4 atoms): 7 s on 16 vCPUs (AMD EPYC).", "r²SCAN+rVV10 relaxation of a slab in our DFT code, 3 runs (48 to 100 atoms): 86 to 1,475 s each on 16 vCPUs (AMD EPYC).", "r²SCAN+rVV10 single point of a slab in our DFT code (100 atoms): 273 s on 60 vCPUs (AMD EPYC).", "r²SCAN+rVV10 single point of a slab in our DFT code, 2 runs (48 to 52 atoms): 39 to 118 s each on 16 vCPUs (AMD EPYC, Intel Xeon)."]}